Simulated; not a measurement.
{"material": "Zn0.67Mg0.33O with In on 12.5% of the cation sites and compensating vacancies on 6.25% of the cation sites, stress-free", "wanted": "its permittivity, stiffness and piezoelectric constants", "series": ["Zn0.67Mg0.33O with 6 X on cation sites and 3 cation vacancies, in a cell of 48 formula units, stress-free: the element X changes", "Zn0.67Mg0.33O with 2n In on cation sites and n cation vacancies, in a cell of 48 formula units, stress-free: the number n changes"], "method": "Plane-wave PAW DFT, at 0 K, in a neutral periodic cell of 48 formula units, Zn23Mg16In6O48, with a smooth cutoff centred at 570 eV (510 in HSE06). Structures were searched with the learned potential PET-MAD, and relaxed on the forces of r²SCAN+rVV10. The cations are in one fixed quasi-random arrangement. Vacancies and guest anions are on the lowest sites that a search of the stress-free phase found. The cell's a and c are relaxed, and it keeps its hexagonal shape.", "phases": {"wurtzite": {"not_found": "It had 1 of its 24 columns turn over. It ended with a mean buckling of 0.35 Å, 4 columns flat, and its atoms 0.11 Å rms sideways from their sites."}}, "run_times": ["one phase's search with PET-MAD, and its r²SCAN+rVV10 relaxations, 2 runs (93 atoms): 1,326 to 1,847 s each on 8 vCPUs (AMD EPYC, Intel Xeon).", "r²SCAN+rVV10 relaxations and responses to fields and strains, for 1 phase, in the DFT code (93 atoms): 6,229 s on 16 vCPUs (Intel Xeon).", "the phases relaxed again in r²SCAN, in the DFT code, with steps from PET-MAD (93 atoms): 110 s on 8 vCPUs (Intel Xeon).", "the phases relaxed again in PBEsol, in the DFT code, with steps from PET-MAD (93 atoms): 69 s on 8 vCPUs (AMD EPYC).", "the phases relaxed again in LDA, in the DFT code, with steps from PET-MAD (93 atoms): 90 s on 8 vCPUs (Intel Xeon).", "HSE06 relaxations and responses to fields and strains, for 1 phase, in the DFT code (93 atoms): 8,289 s on 16 vCPUs (AMD EPYC)."]}